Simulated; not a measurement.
{"material": "P-6m2 TaN(10-11) on Cc Cu₂GeSe₃(010)", "family": "metals on semiconductors and insulators", "design": {"substrate": "Cu2GeSe3", "film": "TaN P-6m2", "fit": 1}, "method": "One abrupt interface between two stoichiometric slabs in vacuum, at 0 K, with the film strained to the substrate. Indices are on the axes of each space group's standard setting. Each crystal was relaxed beforehand in r²SCAN+rVV10 in VASP. The learned potential PET-MAD ranked its faces and endings, and with D3 chose the arrangement, and but for magnetic metals and some other magnets set the film's thinning and inner displacements and each slab's far face, which DFT holds as they are. r²SCAN+rVV10 in our DFT code (PAW, 480 eV, dipole correction) relaxed up to 6 Å on each side of the interface, and the same atoms of each slab alone, for up to three pairs of endings. The values are those of the pair with the highest work of separation less the cost of its two cuts, which is the potential's less what the bare slabs gain in DFT. Band edges are those of the unstrained bulk crystals in HSE06, plus any spin–orbit shift from r²SCAN in VASP, lined up by the atoms' potentials in each slab's middle, and followed to the interface along any field there.", "check_against_measurements": {"summary": "The barriers were compared with published measurements on 249 pairs, whatever face was measured and with a pair's two barriers related by its measured gap, and were 0.45 eV off for electrons and 0.53 for holes (root mean square), with the largest misses on wide gaps. Their differences between two substrates under one metal beat predicting none, though for electrons only narrowly without the gaps of over 5 eV, but those between two metals on one substrate didn't: they were 0.44 eV off against 0.38, though 70% of those measured at 0.2 eV or more had the right sign. The works were compared with those of 62 pairs, mostly from liquid drops on ceramics or glass and then raised by 28% (the median by which the solid metals' calculated surface energies exceed their liquids' measured surface tensions), and were 0.76 J/m² too high on average, most of all on nitrides, SiC and diamond, and their differences were worse than predicting none (1.04 against 0.54 J/m²). The dipole is unchecked. Where two metals' barriers were calculated to differ by 0.65 eV or more, the measured difference was typically a third of that, so a ranking of metals is the calculation's, and may not hold in real contacts. The 25 electron barriers that were calculated at 0.6 eV or less, with 1.5 eV or more for holes, were 0.5 eV too low on average. About a fifth of the library was added after this comparison: most of its magnets, ordered alloys and semimetals, every crystal of over 24 atoms, and those with Pr, Nd or a noble gas. Eleven electron barriers with those metals, seven of them Cr's, were then 0.77 eV off, or 0.43 without Cr on BN, which was 2.2 eV too low. Three more were stopped unfinished.", "properties": {"electron barrier": {"bar": "missed, with an error in a change of substrate of 0.63 eV, against a bar of 0.40 and 1.31 for predicting no change", "least_change_taken_as_resolved": "0.65 eV"}, "hole barrier": {"bar": "missed, with an error in a change of substrate of 0.80 eV, against a bar of 0.40 and 1.71 for predicting no change", "least_change_taken_as_resolved": "0.8 eV"}}, "failed": {"a barrier's change between two metals on one substrate": "an error of 0.44 eV, against a bar of 0.40 and 0.38 for predicting no change", "work of separation": "an error in a change of 1.04 J/m², against a bar of 0.45 and 0.54 for predicting no change"}}, "known_limit": "Against measurements of liquid metals on crystals with a gap, this method's works of separation did worse than predicting no change. They are those of ideal, clean faces, and can be many times the measured ones, above all on diamond, SiC and nitrides. Our DFT code often warns that a k-mesh, which is shifted off Γ, lacks the crystal's symmetry. For 107 bulk crystals with that warning, the HSE06 gaps were within 0.1 eV of VASP's. Its effect on the slabs is untested.", "warnings": ["Nothing tests how far the two crystals would react in time, or whether this interface could be grown. Other faces, endings or oxygen contents can give very different values."], "caution": "Some of these results are doubtful; see the notes after them.", "substrate": {"formula": "Cu2GeSe3", "space_group": "Cc", "lattice_lengths_A": [6.754, 11.783, 6.797], "face": "(010)", "cells_in_the_ending": 1, "outer_planes_before_relaxing": "CuGeSe₂, Cu₂Se₂ at 1.9 Å", "on_the_relaxed_bare_face": "each element's outermost atom lies at a depth of 0.0 Å for Se, 0.8 Å for Ge and 0.8 Å for Cu", "hse06_gap_eV": 0.48, "r2scan_rvv10_gap_without_spin_orbit_coupling_eV": 0.08, "spin_orbit_coupling_included": true, "bare_ionisation_energy_eV": 5.32, "bare_electron_affinity_eV": 4.84}, "film": {"formula": "TaN", "space_group": "P-6m2", "lattice_lengths_A": [2.931, 2.931, 2.881], "face": "(10-11)", "cells_in_the_ending": 1, "outer_planes_before_relaxing": "Ta, N at 0.3 Å, Ta at 1.9 Å, N at 2.2 Å", "on_the_relaxed_bare_face": "each element's outermost atom lies at a depth of 0.0 Å for Ta and 0.4 Å for N", "note": "The lattice lengths are the unstrained crystal's, and the bare levels the strained film's.", "bare_work_function_eV": 4.5}, "fit": "8 cells of TaN(10-11) on 2 of Cu₂GeSe₃(010), with [11-2-3] along [101], in 86.7 Å² and 208 atoms; the film is strained by +0.8% and −4.4% in the plane and +1.3% along its normal", "values": {"electron_barrier_eV": 0.01, "hole_barrier_eV": 0.47, "work_of_separation_J_per_m2": 3.1, "shortest_distance_across_A": 2.56, "interface_dipole_eV": -0.35}, "standard_errors": {"electron_barrier_eV": 0.2, "hole_barrier_eV": 0.2, "interface_dipole_eV": 0.2}, "definitions": {"electron_barrier_eV": "The substrate's conduction edge less the Fermi level.", "hole_barrier_eV": "The Fermi level less the substrate's valence edge.", "work_of_separation_J_per_m2": "The energy to part the interface into two relaxed slabs, with the film still strained.", "shortest_distance_across_A": "The shortest distance between an atom of the substrate and one of the film.", "interface_dipole_eV": "How far joining raises the film's levels against the substrate's, from where a common vacuum level puts them.", "standard_errors": "Rough allowances for tied endings, a field in a slab, charge in r²SCAN's bands or a semimetal's gap on the k-mesh. They aren't statistical, and leave out the method's own error."}, "search": ["the learned potential PET-MAD, with D3's dispersion, relaxed 32 placings, and has a work of separation of 2.90 J/m² for this one", "Cu₂GeSe₃ ends, before relaxing and in one cell of its face, in CuGeSe₂, Cu₂Se₂ at 1.9 Å", "TaN ends, before relaxing and in one cell of its face, in Ta, N at 0.3 Å, Ta at 1.9 Å, N at 2.2 Å"], "other_endings": [], "bonding": "shortest distance across 2.56 Å (Ta–Se, the film's atom first); contacts within 1.17 times their covalent radii and 0.7 Å of both atoms' shortest: Ta–Se 9.2 per nm² at 2.56–2.69 Å, Ta–Cu 5.8 per nm² at 2.67–2.96 Å, Ta–Ge 6.9 per nm² at 2.78–3.15 Å", "structure": {"cell_A": [[-4.526, 6.421, 0.0], [-8.983, -6.421, 0.0], [0.0, 0.0, 50.4]], "symbols": "Se Se Cu Ge Cu Se Se Cu Ge Cu Se Se Se Se Cu Ge Cu Se Se Cu Ge Cu Se Se Se Se Cu Ge Cu Se Se Cu Ge Cu Se Se Se Se Cu Ge Cu Se Se Cu Ge Cu Se Se Se Se Cu Ge Cu Se Se Cu Ge Cu Se Se Se Se Cu Ge Cu Se Se Cu Ge Cu Se Se Se Se Cu Ge Cu Se Se Cu Ge Cu Se Se Se Se Cu Ge Cu Se Se Cu Ge Cu Se Se N Ta N Ta N Ta N Ta N Ta N Ta N Ta N Ta N Ta N Ta N Ta N Ta N Ta N Ta N Ta N Ta N Ta N Ta N Ta N Ta N Ta N Ta N Ta N Ta N Ta N Ta N Ta N Ta N Ta N Ta N Ta N Ta N Ta N Ta N Ta N Ta N Ta N Ta N Ta N Ta N Ta N Ta N Ta N Ta N Ta N Ta N Ta N Ta N Ta N Ta N Ta N Ta N Ta N Ta N Ta N Ta", "substrate_atoms": 96, "positions_from_the_learned_potential_A": [[-4.69, 3.98, 7.42], [-2.41, 0.84, 7.33], [-0.51, -0.23, 8.22], [-2.7, 3.0, 8.09], [-3.35, 0.12, 9.42], [-10.21, -2.31, 9.53], [-5.67, 0.87, 9.57], [-7.95, -3.13, 9.5], [-9.09, -6.27, 11.47], [-2.28, 3.2, 11.5], [-4.57, 4.08, 11.49], [-2.38, 0.82, 11.51], [-10.27, -2.38, 13.5], [-5.66, 0.86, 13.5], [-3.39, 0.0, 13.51], [-8.0, -3.07, 13.52], [-0.09, 0.03, 15.41], [-4.59, 4.08, 15.44], [-2.32, 0.86, 15.45], [-2.35, 3.24, 15.48], [-3.51, 0.14, 17.37], [-7.88, -3.21, 17.39], [-10.15, -2.35, 17.39], [-5.77, 0.83, 17.4], [-4.66, 4.04, 19.39], [-2.28, 0.86, 19.39], [-0.01, 0.0, 19.4], [-2.39, 3.35, 19.41], [-3.46, 0.03, 21.3], [-10.19, -2.35, 21.33], [-5.7, 0.86, 21.34], [-7.96, -3.18, 21.37], [-0.13, 0.14, 23.26], [-2.28, 3.21, 23.28], [-4.55, 4.07, 23.29], [-2.4, 0.83, 23.29], [-10.25, -2.37, 25.25], [-5.67, 0.87, 25.31], [-3.46, -0.03, 25.22], [-7.99, -3.08, 25.3], [-0.08, -0.01, 27.13], [-4.63, 4.02, 27.37], [-2.35, 0.8, 27.14], [-2.39, 3.19, 27.11], [-2.25, 0.12, 29.47], [-8.19, -2.31, 29.21], [-10.66, -1.71, 29.12], [-5.7, 0.23, 29.28], [-6.92, -2.44, 7.42], [-9.17, 0.84, 7.33], [-7.26, -0.23, 8.22], [-4.93, -3.42, 8.09], [-10.11, 0.12, 9.42], [-3.46, -2.31, 9.53], [-7.9, -5.55, 9.57], [-5.72, 3.29, 9.5], [-6.86, 0.15, 11.47], [-4.51, -3.22, 11.5], [-6.8, -2.35, 11.49], [-9.14, 0.82, 11.51], [-3.51, -2.38, 13.5], [-7.89, -5.56, 13.5], [-10.15, 0.0, 13.51], [-5.77, 3.35, 13.52], [-6.84, 0.03, 15.41], [-6.81, -2.35, 15.44], [-9.08, 0.86, 15.45], [-4.58, -3.18, 15.48], [-10.26, 0.14, 17.37], [-5.65, 3.21, 17.39], [-3.4, -2.35, 17.39], [-8.0, -5.6, 17.4], [-6.89, -2.38, 19.39], [-9.04, 0.86, 19.39], [-6.77, 0.0, 19.4], [-4.62, -3.07, 19.41], [-10.22, 0.03, 21.3], [-3.44, -2.35, 21.33], [-7.93, -5.56, 21.34], [-5.73, 3.24, 21.37], [-6.88, 0.14, 23.26], [-4.51, -3.21, 23.28], [-6.78, -2.35, 23.29], [-9.15, 0.83, 23.29], [-3.48, -2.38, 25.25], [-7.87, -5.57, 25.27], [-10.18, -0.0, 25.26], [-5.73, 3.35, 25.35], [-6.91, 0.04, 27.18], [-6.83, -2.34, 27.23], [-9.1, 0.88, 27.15], [-4.58, -3.18, 27.17], [-9.99, 1.23, 29.35], [-3.66, 2.27, 29.04], [-7.81, 3.39, 29.25], [-8.69, -4.93, 29.18], [-7.87, 3.35, 43.07], [-5.41, -3.44, 42.82], [-5.04, -1.96, 41.21], [-7.78, 3.32, 40.91], [-9.06, 2.38, 39.28], [-5.0, -1.97, 38.98], [-6.27, -2.91, 37.39], [-9.01, 2.37, 37.06], [-4.07, -2.58, 35.48], [-6.23, -2.93, 35.14], [-8.07, 1.76, 33.56], [-4.04, -2.59, 33.2], [-5.28, -3.53, 31.74], [-7.41, -3.91, 31.22], [-3.92, 2.55, 43.07], [-5.99, 2.17, 42.82], [-5.62, 3.66, 41.21], [-3.84, 2.52, 40.91], [-5.11, 1.58, 39.28], [-5.58, 3.65, 38.98], [-6.86, 2.71, 37.39], [-5.07, 1.57, 37.06], [-4.66, 3.04, 35.48], [-6.82, 2.7, 35.14], [-4.14, 0.96, 33.55], [-4.62, 3.04, 33.19], [-5.88, 2.12, 31.72], [-8.03, 1.72, 31.23], [-5.6, 0.14, 43.07], [-7.67, -0.23, 42.82], [-7.3, 1.25, 41.21], [-5.52, 0.11, 40.91], [-6.79, -0.83, 39.28], [-7.26, 1.24, 38.98], [-8.54, 0.3, 37.39], [-6.75, -0.84, 37.06], [-6.34, 0.63, 35.48], [-8.49, 0.29, 35.14], [-5.81, -1.45, 33.56], [-6.31, 0.62, 33.21], [-7.56, -0.34, 31.76], [-9.66, -0.71, 31.28], [-1.66, -0.66, 43.07], [-3.73, -1.04, 42.82], [-3.36, 0.45, 41.21], [-1.58, -0.69, 40.91], [-2.85, -1.63, 39.28], [-3.32, 0.44, 38.98], [-4.59, -0.5, 37.39], [-2.81, -1.64, 37.06], [-2.4, -0.17, 35.48], [-4.56, -0.51, 35.14], [-6.4, 4.17, 33.55], [-2.36, -0.18, 33.2], [-3.62, -1.11, 31.73], [-5.84, -1.46, 31.22], [-11.23, -1.46, 43.07], [-4.31, 4.58, 42.82], [-12.93, -0.35, 41.21], [-11.14, -1.5, 40.91], [-3.43, 3.99, 39.28], [-12.89, -0.37, 38.98], [-5.18, 5.12, 37.39], [-3.39, 3.98, 37.06], [-11.96, -0.98, 35.48], [-5.14, 5.11, 35.14], [-2.45, 3.35, 33.55], [-11.91, -1.0, 33.2], [-4.18, 4.49, 31.65], [-6.39, 4.18, 31.22], [-8.97, -4.67, 43.07], [-2.05, 1.37, 42.82], [-10.66, -3.56, 41.21], [-8.88, -4.71, 40.91], [-1.17, 0.78, 39.28], [-10.63, -3.58, 38.98], [-2.91, 1.91, 37.39], [-1.13, 0.77, 37.06], [-9.69, -4.19, 35.48], [-2.88, 1.9, 35.14], [-0.18, 0.14, 33.55], [-9.65, -4.21, 33.22], [-1.92, 1.29, 31.75], [-4.14, 0.95, 31.25], [-9.55, 0.94, 43.07], [-11.61, 0.57, 42.82], [-6.72, -4.37, 41.21], [-9.46, 0.91, 40.91], [-10.74, -0.02, 39.28], [-6.68, -4.38, 38.98], [-7.95, -5.32, 37.39], [-10.69, -0.04, 37.06], [-10.27, 1.43, 35.48], [-7.91, -5.34, 35.14], [-9.75, -0.67, 33.56], [-10.23, 1.41, 33.2], [-11.45, 0.44, 31.71], [-0.15, 0.12, 31.28], [-7.29, -2.27, 43.07], [-9.35, -2.64, 42.82], [-8.98, -1.16, 41.21], [-7.2, -2.3, 40.91], [-8.47, -3.23, 39.28], [-8.94, -1.17, 38.98], [-10.22, -2.11, 37.39], [-8.43, -3.25, 37.06], [-8.01, -1.78, 35.48], [-10.18, -2.12, 35.15], [-7.48, -3.88, 33.55], [-7.97, -1.81, 33.23], [-9.19, -2.78, 31.73], [-2.43, 3.32, 31.23]], "relaxed_positions_A": [[-4.69, 3.98, 7.42], [-2.41, 0.84, 7.33], [-0.51, -0.23, 8.22], [-2.7, 3.0, 8.09], [-3.35, 0.12, 9.42], [-10.21, -2.31, 9.53], [-5.67, 0.87, 9.57], [-7.95, -3.13, 9.5], [-9.09, -6.27, 11.47], [-2.28, 3.2, 11.5], [-4.57, 4.08, 11.49], [-2.38, 0.82, 11.51], [-10.27, -2.38, 13.5], [-5.66, 0.86, 13.5], [-3.39, 0.0, 13.51], [-8.0, -3.07, 13.52], [-0.09, 0.03, 15.41], [-4.59, 4.08, 15.44], [-2.32, 0.86, 15.45], [-2.35, 3.24, 15.48], [-3.51, 0.14, 17.37], [-7.88, -3.21, 17.39], [-10.15, -2.35, 17.39], [-5.77, 0.83, 17.4], [-4.66, 4.04, 19.39], [-2.28, 0.86, 19.39], [-0.01, 0.0, 19.4], [-2.39, 3.35, 19.41], [-3.46, 0.03, 21.3], [-10.19, -2.35, 21.33], [-5.7, 0.86, 21.34], [-7.96, -3.18, 21.37], [-0.13, 0.14, 23.26], [-2.28, 3.21, 23.28], [-4.55, 4.07, 23.29], [-2.4, 0.83, 23.29], [-10.24, -2.34, 25.23], [-5.68, 0.84, 25.33], [-3.51, -0.11, 25.16], [-7.99, -3.06, 25.31], [-0.05, -0.04, 27.11], [-4.59, 3.99, 27.38], [-2.31, 0.78, 27.03], [-2.34, 3.18, 27.08], [-2.14, 0.29, 29.38], [-8.04, -2.03, 29.32], [-10.66, -1.73, 29.15], [-5.42, 0.02, 29.21], [-6.92, -2.44, 7.42], [-9.17, 0.84, 7.33], [-7.26, -0.23, 8.22], [-4.93, -3.42, 8.09], [-10.11, 0.12, 9.42], [-3.46, -2.31, 9.53], [-7.9, -5.55, 9.57], [-5.72, 3.29, 9.5], [-6.86, 0.15, 11.47], [-4.51, -3.22, 11.5], [-6.8, -2.35, 11.49], [-9.14, 0.82, 11.51], [-3.51, -2.38, 13.5], [-7.89, -5.56, 13.5], [-10.15, 0.0, 13.51], [-5.77, 3.35, 13.52], [-6.84, 0.03, 15.41], [-6.81, -2.35, 15.44], [-9.08, 0.86, 15.45], [-4.58, -3.18, 15.48], [-10.26, 0.14, 17.37], [-5.65, 3.21, 17.39], [-3.4, -2.35, 17.39], [-8.0, -5.6, 17.4], [-6.89, -2.38, 19.39], [-9.04, 0.86, 19.39], [-6.77, 0.0, 19.4], [-4.62, -3.07, 19.41], [-10.22, 0.03, 21.3], [-3.44, -2.35, 21.33], [-7.93, -5.56, 21.34], [-5.73, 3.24, 21.37], [-6.88, 0.14, 23.26], [-4.51, -3.21, 23.28], [-6.78, -2.35, 23.29], [-9.15, 0.83, 23.29], [-3.52, -2.45, 25.32], [-7.86, -5.57, 25.26], [-10.19, 0.02, 25.25], [-5.75, 3.34, 25.37], [-6.89, 0.02, 27.26], [-6.83, -2.38, 27.23], [-9.11, 0.76, 27.2], [-4.61, -3.28, 27.29], [-10.01, 1.47, 29.33], [-3.62, 2.21, 28.99], [-7.61, 3.22, 29.23], [-8.71, -4.98, 29.16], [-7.86, 3.36, 43.13], [-5.4, -3.43, 42.87], [-5.04, -1.95, 41.27], [-7.78, 3.33, 40.96], [-9.05, 2.4, 39.34], [-5.0, -1.96, 39.04], [-6.27, -2.9, 37.44], [-9.01, 2.38, 37.12], [-4.08, -2.56, 35.51], [-6.23, -2.91, 35.19], [-8.09, 1.78, 33.59], [-4.05, -2.57, 33.24], [-5.31, -3.51, 31.77], [-7.46, -3.84, 31.26], [-3.92, 2.56, 43.13], [-5.99, 2.19, 42.87], [-5.62, 3.67, 41.27], [-3.84, 2.53, 40.96], [-5.11, 1.59, 39.34], [-5.58, 3.66, 39.04], [-6.85, 2.72, 37.44], [-5.07, 1.58, 37.12], [-4.66, 3.06, 35.51], [-6.82, 2.72, 35.19], [-4.15, 0.98, 33.59], [-4.63, 3.05, 33.24], [-5.88, 2.13, 31.76], [-8.05, 1.75, 31.32], [-5.6, 0.15, 43.13], [-7.67, -0.22, 42.87], [-7.3, 1.26, 41.27], [-5.52, 0.12, 40.96], [-6.79, -0.81, 39.34], [-7.26, 1.25, 39.04], [-8.53, 0.31, 37.44], [-6.75, -0.83, 37.12], [-6.34, 0.65, 35.52], [-8.5, 0.31, 35.19], [-5.83, -1.43, 33.6], [-6.31, 0.63, 33.26], [-7.56, -0.3, 31.79], [-9.66, -0.68, 31.29], [-1.66, -0.65, 43.13], [-3.72, -1.02, 42.87], [-3.36, 0.46, 41.27], [-1.57, -0.68, 40.96], [-2.85, -1.62, 39.34], [-3.32, 0.45, 39.04], [-4.59, -0.49, 37.44], [-2.81, -1.63, 37.12], [-2.4, -0.16, 35.52], [-4.56, -0.5, 35.19], [-6.41, 4.19, 33.58], [-2.37, -0.17, 33.26], [-3.62, -1.09, 31.77], [-5.88, -1.46, 31.25], [-11.23, -1.45, 43.13], [-4.31, 4.59, 42.87], [-12.92, -0.34, 41.27], [-11.14, -1.48, 40.96], [-3.43, 4.0, 39.34], [-12.88, -0.35, 39.04], [-5.17, 5.13, 37.44], [-3.39, 3.99, 37.12], [-11.96, -0.96, 35.51], [-5.14, 5.12, 35.19], [-2.46, 3.38, 33.59], [-11.91, -0.98, 33.24], [-4.19, 4.51, 31.71], [-6.41, 4.21, 31.28], [-8.96, -4.66, 43.13], [-2.04, 1.38, 42.87], [-10.66, -3.55, 41.27], [-8.88, -4.69, 40.96], [-1.17, 0.79, 39.34], [-10.62, -3.56, 39.04], [-2.91, 1.92, 37.44], [-1.12, 0.78, 37.12], [-9.7, -4.17, 35.52], [-2.88, 1.91, 35.19], [-0.18, 0.17, 33.59], [-9.66, -4.18, 33.26], [-1.92, 1.3, 31.79], [-4.15, 0.98, 31.3], [-9.54, 0.96, 43.13], [-11.61, 0.58, 42.87], [-6.72, -4.36, 41.27], [-9.46, 0.92, 40.96], [-10.73, -0.01, 39.34], [-6.68, -4.37, 39.04], [-7.95, -5.3, 37.44], [-10.69, -0.02, 37.12], [-10.28, 1.44, 35.52], [-7.91, -5.32, 35.19], [-9.76, -0.64, 33.6], [-10.25, 1.43, 33.24], [-11.46, 0.48, 31.74], [-0.16, 0.14, 31.33], [-7.28, -2.25, 43.13], [-9.35, -2.63, 42.87], [-8.98, -1.14, 41.27], [-7.2, -2.29, 40.96], [-8.47, -3.22, 39.34], [-8.94, -1.16, 39.04], [-10.21, -2.09, 37.44], [-8.43, -3.24, 37.12], [-8.02, -1.76, 35.52], [-10.18, -2.1, 35.19], [-7.5, -3.85, 33.6], [-7.98, -1.79, 33.27], [-9.22, -2.74, 31.78], [-2.44, 3.33, 31.27]], "largest_force_eV_per_A": 0.057}, "notes_on_the_results": {"warnings": ["The Fermi level has reached r²SCAN's own conduction band, whose carriers hold it back, so the barriers are less sure. The edges are read just behind the relaxed atoms.", "The joined cell has rearranged, moving an atom of Cu in Cu₂GeSe₃ by 2.3 Å, and another search could end elsewhere."]}, "run_times": ["structure search with the learned potential PET-MAD and D3 (208 atoms): 435 s on 16 vCPUs (AMD EPYC).", "r²SCAN+rVV10 potentials and edges of a bulk crystal in our DFT code (12 atoms): 21 s on 16 vCPUs (AMD EPYC).", "HSE06 band edges of a bulk crystal in our DFT code (12 atoms): 28 s on 16 vCPUs (AMD EPYC).", "r²SCAN+rVV10 relaxation of a slab in our DFT code, 3 runs (96 to 208 atoms): 94 to 1,753 s each on 16 vCPUs (AMD EPYC, Intel Xeon).", "r²SCAN+rVV10 single point of a slab in our DFT code (208 atoms): 381 s on 60 vCPUs (AMD EPYC).", "r²SCAN+rVV10 single point of a slab in our DFT code, 2 runs (96 to 112 atoms): 90 to 222 s each on 16 vCPUs (AMD EPYC, Intel Xeon)."]}